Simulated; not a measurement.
{"reaction": "TaCl5 + HN(CH3)2 → Ta(N(CH3)2)Cl4 + HCl", "what": "Protolysis in the gas: the N(CH3)2 of HN(CH3)2 takes the place of Cl on Ta, and that leaves with its H.", "about": "One reaction of two uncharged molecules in the gas. The first is a precursor for atomic layer or chemical vapour deposition, a fragment of one or the product of its earlier exchanges, and the other a co-reactant, etchant, by-product or radical that it may meet. Such reactions run where doses overlap, and are only analogues of those on a surface. The reaction was listed by rule, so the same pair may react faster in another way, and its molecules may never have been made. Each is taken as a monomer, though some, such as BH3 and many of Al's, dimerise. Formulas show which atoms are joined, and no multiple bonds.", "method": {"program": "PySCF 2.15.1, in Gaussian basis sets with density fitting. Elements beyond Kr have scalar-relativistic core potentials, and lighter ones no relativity.", "search": "The learned potential OrbMol-v2 searched each molecule's shapes, conformers and spins. It sought the path from random guesses with the bonds half made, and by drawing the free molecules together, and followed each saddle down on both sides. Isomers of one complex are taken to interconvert freely.", "structures": "The lowest few forms of each molecule and the lowest path's saddles were relaxed in ωB97X-D3(BJ), in def2-TZVP with def2-SVP on C and H. So were that path's intermediates, and the reactants' complex and the deepest one where the potential binds them by over 34 kJ/mol, in one whole spin. That functional also gave the harmonic vibrations (by finite differences), the dipoles, the Mayer bond orders and the Hirshfeld charges, whose free atoms are spherical, spin-restricted Hartree–Fock ones.", "energies": "Single points on those structures in def2-TZVPD, with no counterpoise correction. ωB97M-V is the main method, and each molecule has the spin that is lowest in it. Open shells are unrestricted, and so is a singlet saddle, pair's complex or molecule with a partly filled d shell, where ωB97X-D3(BJ) finds that lower. Those states were tested for stability only in that functional, from which the others start. The d⁰ molecules of Cr, Ru and Os were tested too, unless a doubt says otherwise, but are taken as open shells only where all four functionals prefer that by 8 kJ/mol or more, since exact exchange favours it. Other singlet molecules are restricted and untested. r²SCAN has no exact exchange, and usually puts barriers too low. Spin–orbit coupling is left out, but for the levels of free O, OH and halogen atoms, which are from separate first-order PBE0 runs in our DFT code.", "CCSD(T)": "On restricted Hartree–Fock orbitals with a frozen core, in def2-TZVPP, plus MP2's change on going to def2-QZVPP. It isn't extrapolated to a complete basis. Transition metals' outer s and p shells, and the d shells of Ga to Br and In to I, are correlated in these valence bases with no counterpoise correction, which overbinds their saddles and complexes (by up to 26 kJ/mol, or 39%, in a few tests in MP2).", "thermal_terms": "Ideal gases at 1 bar, of rigid rotors with unscaled harmonic vibrations, each in one conformer. The entropy of modes under about 100 cm⁻¹ is damped by Grimme's formula. All the methods share these terms.", "rates": "Transition-state theory from the free reactants over each saddle, with Eckart's tunnelling. That is in series with their meeting, as hard spheres 5 Å across, and with the products' parting, by detailed balance with such a meeting (or for a single product, with its falling apart at kT/h). They're forward rates, in the limit of high pressure, with any complex in a steady state. An error of 10 kJ/mol changes one eightfold at 300 °C. The shared entropies' error can be tenfold too, and isn't in the spread."}, "known_errors": ["Against measurements on small molecules, ωB97M-V missed three of our five marks. Its reaction enthalpies are off by 7 kJ/mol on average (8%) in 27 cases with no transition metal, which passed, and by 20 (24%) in 14 with one, which missed. Its 16 rates of abstraction are off threefold on average, which passed. Its 12 other rates are off twentyfold, and their changes between like cases by 106%, which missed. The worst are its only two of transition metals: Ti(NMe2)4 with NH3 is ten million times too slow, for no known reason, and Fe(CO)4 with H2, which changes spin, 20,000 times too fast. Its 20 activation energies are off by 7 kJ/mol (42%), which missed. In that order CCSD(T), which lacks that Ti case, is off by 6%, 16%, elevenfold, eightfold and 21%. Four more cases have no calculated rate. Nearly all the rates are of silanes and germanes, and none is of Mo, W, Ru, Rh or Ir, nor of an exchange between centres, a silylation, an addition to an oxo or a transfer of O.", "In 47 random cases with a rate, most of them small, a separate search from other random starts gave one over ten times higher in 1 (2%), by 300,000 times, and over ten times lower in 2.", "DFT refines only the potential's lowest saddle for a stage, unless that fails. "], "molecules": {"TaCl5": {"spin": "singlet", "reacting_bonds": ["Ta–Cl 2.27 Å, order 1.22"], "charges_e": ["Ta +0.61"], "dipole_D": 0.0, "symmetry_number": 6}, "HN(CH3)2": {"spin": "singlet", "reacting_bonds": ["H–N 1.01 Å, order 0.98"], "dipole_D": 1.07, "symmetry_number": 1}, "Ta(N(CH3)2)Cl4": {"spin": "singlet", "reacting_bonds": ["Ta–N 1.90 Å, order 1.35"], "charges_e": ["Ta +0.63"], "dipole_D": 4.71, "symmetry_number": 2}, "HCl": {"spin": "singlet", "reacting_bonds": ["H–Cl 1.28 Å, order 0.99"], "dipole_D": 1.26, "symmetry_number": 1}}, "reaction_enthalpy_at_298_K_kJ_mol": {"ωB97M-V": 1.6, "PW6B95-D3(BJ)": 7.0, "PBE0-D3(BJ)": 6.4, "r²SCAN-D4": 8.7, "CCSD(T)": -6.4, "range": "15.1 kJ/mol, of values near zero", "signs": "differ"}, "of_which_zero_point_kJ_mol": -12.5, "reaction_entropy_at_298_K_J_mol_K": -7.1, "ωB97M-V_reaction_free_energy_at_1_bar_kJ_mol": {"100 °C": 4.6, "200 °C": 5.5, "300 °C": 6.3, "400 °C": 7.0}, "paths": [{"whole_spin": "singlet", "tries": 128, "path": "The lowest found. A lower one may exist.", "stages": [{"saddle_between": "the reactants' complex and the products' complex, by descents on the potential, whose saddle is like this one", "imaginary_mode_cm-1": "407i", "enthalpy_over_the_free_reactants_at_298_K_kJ_mol": {"ωB97M-V": 32.5, "PW6B95-D3(BJ)": 35.0, "PBE0-D3(BJ)": 30.9, "r²SCAN-D4": 28.4, "CCSD(T)": 23.8, "range": "11.2 kJ/mol, 37% of their mean size", "signs": "agree"}, "of_which_zero_point_kJ_mol": -8.4, "entropy_at_298_K_J_mol_K": -166.1, "parting": ["Ta–Cl 2.77 Å, order 0.40", "H–N 1.65 Å, order 0.13"], "forming": ["Ta–N 2.04 Å, order 0.96", "H–Cl 1.38 Å, order 0.75"], "charge_on_the_first_reactants_atoms_e": -0.07, "structure_Å": "Ta 0.00 0.00 0.00; Cl 1.36 -0.37 1.77; Cl -2.14 -0.15 0.89; Cl -0.22 -2.24 -0.61; Cl -0.03 2.31 0.27; Cl -1.34 0.67 -2.33; C 1.62 -0.80 -2.60; H 0.69 -1.25 -2.96; H 2.28 -1.61 -2.24; H 2.12 -0.28 -3.44; N 1.36 0.15 -1.52; H 0.02 0.78 -2.26; C 2.56 0.97 -1.25; H 3.40 0.31 -0.98; H 2.84 1.54 -2.16; H 2.39 1.68 -0.44"}], "lowest_complexes_found": [{"what": "the reactants' complex", "enthalpy_over_the_free_reactants_at_298_K_kJ_mol": {"ωB97M-V": -131.7, "PW6B95-D3(BJ)": -126.0, "PBE0-D3(BJ)": -123.7, "r²SCAN-D4": -121.2, "range": "10.5 kJ/mol, 8% of their mean size", "signs": "agree"}, "entropy_at_298_K_J_mol_K": -176.7, "parting": ["Ta–Cl 2.34 Å, order 1.08", "H–N 1.02 Å, order 0.94"], "forming": ["Ta–N 2.36 Å, order 0.43", "H–Cl 2.72 Å, order 0.00"], "charge_on_the_first_reactants_atoms_e": -0.23}]}], "rates": {"°C": [100, 200, 300, 400], "log10_rate_constant_cm3_per_molecule_and_s": {"ωB97M-V": [-19.6, -18.5, -17.7, -17.1], "PW6B95-D3(BJ)": [-20.0, -18.7, -17.9, -17.3], "PBE0-D3(BJ)": [-19.4, -18.3, -17.5, -17.0], "r²SCAN-D4": [-19.0, -18.0, -17.3, -16.8], "CCSD(T)": [-18.4, -17.5, -16.9, -16.4], "range": [1.6, 1.2, 1.0, 0.9]}, "ωB97M-V_log10_chance_per_collision": [-10.1, -9.1, -8.3, -7.8], "ωB97M-V_limited_at_300_°C_by": "a saddle", "ωB97M-V_tunnelling_factor_at_the_highest_saddle": [1.1, 1.1, 1.1, 1.0]}, "doubts": ["Some of these results are doubtful; see the notes after them."], "notes_on_the_results": {"doubts": ["At 100 °C and 1 bar a complex's free energy in ωB97M-V is 66 kJ/mol under both the free reactants' and the products'. So once collisions have cooled it the pair can be held there, and the products may come far more slowly than this rate, which counts only free reactants."]}, "run_times": ["search over shapes, conformers and spins, with the learned potential OrbMol-v2, 4 runs (2 to 14 atoms): 10 to 59 s each on 4 vCPUs (AMD EPYC).", "ωB97X-D3(BJ) relaxations and vibrations, and single points in four functionals, in PySCF, 2 runs (6 to 14 atoms): 623 to 1,598 s each on 8 vCPUs (AMD EPYC).", "ωB97X-D3(BJ) relaxations and vibrations, and single points in four functionals, in PySCF, 2 runs (2 to 10 atoms): 8 to 95 s each on 4 vCPUs (AMD EPYC).", "search for a reaction's path, with the learned potential OrbMol-v2, 2 runs (16 atoms): 395 to 525 s each on 16 vCPUs (AMD EPYC).", "ωB97X-D3(BJ) saddle search and vibrations, and single points in four functionals, in PySCF (16 atoms): 1,389 s on 16 vCPUs (AMD EPYC).", "ωB97X-D3(BJ) relaxation of a complex, its vibrations, and single points in four functionals, in PySCF (16 atoms): 1,570 s on 16 vCPUs (AMD EPYC).", "CCSD(T) in a triple-zeta basis, and MP2 in that and a quadruple-zeta one, in PySCF, 2 runs (14 to 16 atoms): 3,337 to 8,227 s each on 32 vCPUs (AMD EPYC).", "CCSD(T) in a triple-zeta basis, and MP2 in that and a quadruple-zeta one, in PySCF (6 atoms): 460 s on 16 vCPUs (AMD EPYC).", "CCSD(T) in a triple-zeta basis, and MP2 in that and a quadruple-zeta one, in PySCF, 2 runs (2 to 10 atoms): 4 to 91 s each on 4 vCPUs (AMD EPYC)."]}